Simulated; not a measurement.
{"reaction": "NiCp2 + CH3OH → Ni(CH3O)Cp + CpH", "what": "Protolysis in the gas: the CH3O of CH3OH takes the place of Cp on Ni, and that leaves with its H.", "abbreviations": {"CpH": "cyclopentadiene, C5H6", "Cp": "cyclopentadienyl, C5H5"}, "about": "One reaction of two uncharged molecules in the gas. The first is a precursor for atomic layer or chemical vapour deposition, a fragment of one or the product of its earlier exchanges, and the other a co-reactant, etchant, by-product or radical that it may meet. Such reactions run where doses overlap, and are only analogues of those on a surface. The reaction was listed by rule, so the same pair may react faster in another way, and its molecules may never have been made. Each is taken as a monomer, though some, such as BH3 and many of Al's, dimerise. Formulas show which atoms are joined, and no multiple bonds.", "method": {"program": "PySCF 2.15.1, in Gaussian basis sets with density fitting. Elements beyond Kr have scalar-relativistic core potentials, and lighter ones no relativity.", "search": "The learned potential OrbMol-v2 searched each molecule's shapes, conformers and spins. It sought the path from random guesses with the bonds half made, and by drawing the free molecules together, and followed each saddle down on both sides. Isomers of one complex are taken to interconvert freely.", "structures": "The lowest few forms of each molecule and the lowest path's saddles were relaxed in ωB97X-D3(BJ), in def2-TZVP with def2-SVP on C and H. So were that path's intermediates, and the reactants' complex and the deepest one where the potential binds them by over 34 kJ/mol, in one whole spin. That functional also gave the harmonic vibrations (by finite differences), the dipoles, the Mayer bond orders and the Hirshfeld charges, whose free atoms are spherical, spin-restricted Hartree–Fock ones.", "energies": "Single points on those structures in def2-TZVPD, with no counterpoise correction. ωB97M-V is the main method, and each molecule has the spin that is lowest in it. Open shells are unrestricted, and so is a singlet saddle, pair's complex or molecule with a partly filled d shell, where ωB97X-D3(BJ) finds that lower. Those states were tested for stability only in that functional, from which the others start. The d⁰ molecules of Cr, Ru and Os were tested too, unless a doubt says otherwise, but are taken as open shells only where all four functionals prefer that by 8 kJ/mol or more, since exact exchange favours it. Other singlet molecules are restricted and untested. r²SCAN has no exact exchange, and usually puts barriers too low. Spin–orbit coupling is left out, but for the levels of free O, OH and halogen atoms, which are from separate first-order PBE0 runs in our DFT code.", "thermal_terms": "Ideal gases at 1 bar, of rigid rotors with unscaled harmonic vibrations, each in one conformer. The entropy of modes under about 100 cm⁻¹ is damped by Grimme's formula. All the methods share these terms.", "rates": "Transition-state theory from the free reactants over each saddle, with Eckart's tunnelling. That is in series with their meeting, as hard spheres 5 Å across, and with the products' parting, by detailed balance with such a meeting (or for a single product, with its falling apart at kT/h). They're forward rates, in the limit of high pressure, with any complex in a steady state. An error of 10 kJ/mol changes one eightfold at 300 °C. The shared entropies' error can be tenfold too, and isn't in the spread."}, "known_errors": ["Against measurements on small molecules, ωB97M-V missed three of our five marks. Its reaction enthalpies are off by 7 kJ/mol on average (8%) in 27 cases with no transition metal, which passed, and by 20 (24%) in 14 with one, which missed. Its 16 rates of abstraction are off threefold on average, which passed. Its 12 other rates are off twentyfold, and their changes between like cases by 106%, which missed. The worst are its only two of transition metals: Ti(NMe2)4 with NH3 is ten million times too slow, for no known reason, and Fe(CO)4 with H2, which changes spin, 20,000 times too fast. Its 20 activation energies are off by 7 kJ/mol (42%), which missed. In that order CCSD(T), which lacks that Ti case, is off by 6%, 16%, elevenfold, eightfold and 21%. Four more cases have no calculated rate. Nearly all the rates are of silanes and germanes, and none is of Mo, W, Ru, Rh or Ir, nor of an exchange between centres, a silylation, an addition to an oxo or a transfer of O.", "In 47 random cases with a rate, most of them small, a separate search from other random starts gave one over ten times higher in 1 (2%), by 300,000 times, and over ten times lower in 2.", "DFT refines only the potential's lowest saddle for a stage, unless that fails. "], "molecules": {"NiCp2": {"spin": "triplet", "other_spins_over_it_kJ_mol": {"singlet, as one determinant that mixes spins (⟨S²⟩ is 1.01 in ωB97M-V), so the pure spin's gap can be twice this": {"ωB97M-V": 43.0, "PW6B95-D3(BJ)": 38.5, "PBE0-D3(BJ)": 39.2, "r²SCAN-D4": 33.5}}, "reacting_bonds": ["Ni–C 2.19 Å, order 0.37; summed over that group's 5 donor atoms, 1.87"], "charges_e": ["Ni +0.23"], "dipole_D": 0.0, "symmetry_number": 10}, "CH3OH": {"spin": "singlet", "reacting_bonds": ["H–O 0.96 Å, order 0.98"], "dipole_D": 1.78, "symmetry_number": 1}, "Ni(CH3O)Cp": {"spin": "triplet", "reacting_bonds": ["Ni–O 1.74 Å, order 0.97"], "charges_e": ["Ni +0.31"], "dipole_D": 1.29, "symmetry_number": 1}, "CpH": {"spin": "singlet", "reacting_bonds": ["H–C 1.11 Å, order 0.92"], "dipole_D": 0.49, "symmetry_number": 2}}, "reaction_enthalpy_at_298_K_kJ_mol": {"ωB97M-V": 96.6, "PW6B95-D3(BJ)": 100.4, "PBE0-D3(BJ)": 95.2, "r²SCAN-D4": 95.8, "range": "5.2 kJ/mol, 5% of their mean size", "signs": "agree"}, "of_which_zero_point_kJ_mol": -1.7, "reaction_entropy_at_298_K_J_mol_K": 45.0, "ωB97M-V_reaction_free_energy_at_1_bar_kJ_mol": {"100 °C": 80.2, "200 °C": 76.5, "300 °C": 72.9, "400 °C": 69.5}, "paths": [{"whole_spin": "triplet", "tries": 168, "path": "The lowest found. A lower one may exist.", "stages": [{"saddle_between": "the reactants' complex and the products' complex, by descents on the potential, whose saddle is like this one", "imaginary_mode_cm-1": "807i", "enthalpy_over_the_free_reactants_at_298_K_kJ_mol": {"ωB97M-V": 94.5, "PW6B95-D3(BJ)": 101.4, "PBE0-D3(BJ)": 84.1, "r²SCAN-D4": 78.6, "range": "22.8 kJ/mol, 25% of their mean size", "signs": "agree"}, "of_which_zero_point_kJ_mol": -8.4, "entropy_at_298_K_J_mol_K": -141.5, "parting": ["Ni–C 2.34 Å, order 0.30; summed over that group's 5 donor atoms, 0.63", "H–O 1.39 Å, order 0.26"], "forming": ["Ni–O 1.90 Å, order 0.60", "H–C 1.26 Å, order 0.62"], "charge_on_the_first_reactants_atoms_e": 0.12, "spin_on_them": 1.9, "structure_Å": "Ni 0.00 0.00 0.00; C -1.01 1.86 0.64; H -0.98 2.20 1.68; C -0.04 2.16 -0.36; H 0.84 2.80 -0.23; C -0.43 1.49 -1.56; H 0.11 1.53 -2.50; C -1.61 0.76 -1.29; H -2.14 0.12 -2.00; C -1.97 0.98 0.08; H -2.82 0.54 0.59; C 0.68 -1.67 -1.50; H 0.51 -1.09 -2.41; C -0.25 -2.64 -0.94; H -1.28 -2.80 -1.29; C 0.37 -3.30 0.09; H -0.07 -4.07 0.72; C 1.68 -2.69 0.31; H 2.52 -3.23 0.76; C 1.86 -1.74 -0.79; H 2.77 -1.17 -0.98; C -0.16 -0.89 2.73; H 0.42 -0.94 3.67; H -0.72 -1.84 2.63; H -0.90 -0.08 2.84; O 0.69 -0.67 1.64; H 1.30 -1.82 1.14"}], "lowest_complexes_found": [{"what": "the products' complex", "enthalpy_over_the_free_reactants_at_298_K_kJ_mol": {"ωB97M-V": 56.7, "PW6B95-D3(BJ)": 65.8, "PBE0-D3(BJ)": 59.0, "r²SCAN-D4": 53.9, "range": "11.9 kJ/mol, 20% of their mean size", "signs": "agree"}, "entropy_at_298_K_J_mol_K": -121.8, "parting": ["Ni–C 2.51 Å, order 0.20; summed over that group's 5 donor atoms, 0.38", "H–O 5.04 Å, order 0.00"], "forming": ["Ni–O 1.81 Å, order 0.89", "H–C 1.11 Å, order 0.91"], "charge_on_the_first_reactants_atoms_e": 0.24, "spin_on_them": 1.8}]}], "rates": {"°C": [100, 200, 300, 400], "log10_rate_constant_cm3_per_molecule_and_s": {"ωB97M-V": [-27.1, -24.3, -22.4, -21.0], "PW6B95-D3(BJ)": [-28.1, -25.0, -23.0, -21.5], "PBE0-D3(BJ)": [-25.7, -23.1, -21.4, -20.2], "r²SCAN-D4": [-24.9, -22.5, -20.9, -19.8], "range": [3.2, 2.5, 2.1, 1.7]}, "ωB97M-V_log10_chance_per_collision": [-17.8, -14.9, -13.1, -11.8], "ωB97M-V_limited_at_300_°C_by": "a saddle", "ωB97M-V_tunnelling_factor_at_the_highest_saddle": [1.0, 1.0, 1.0, 1.0]}, "run_times": ["search over shapes, conformers and spins, with the learned potential OrbMol-v2, 4 runs (6 to 21 atoms): 12 to 137 s each on 4 vCPUs (AMD EPYC).", "ωB97X-D3(BJ) relaxations and vibrations, and single points in four functionals, in PySCF, 2 runs (16 to 21 atoms): 1,605 to 5,911 s each on 8 vCPUs (Intel Xeon).", "ωB97X-D3(BJ) relaxations and vibrations, and single points in four functionals, in PySCF, 2 runs (6 to 11 atoms): 31 to 154 s each on 4 vCPUs (AMD EPYC).", "search for a reaction's path, with the learned potential OrbMol-v2, 2 runs (27 atoms): 1,220 to 1,993 s each on 16 vCPUs (AMD EPYC).", "ωB97X-D3(BJ) saddle search and vibrations, and single points in four functionals, in PySCF (27 atoms): 4,404 s on 16 vCPUs (AMD EPYC).", "ωB97X-D3(BJ) relaxation of a complex, its vibrations, and single points in four functionals, in PySCF (27 atoms): 5,489 s on 16 vCPUs (Intel Xeon)."]}